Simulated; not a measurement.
{"property": "segregation of a dopant, solute or vacancy to a planar fault", "host": "GaP", "host_structure": "zinc-blende", "fault": "antiphase boundary on (1 1 0)", "guest": "Sn on a site of P, at a charge of −1", "series": ["Guests on sites of P at the antiphase boundary on (1 1 0) in zinc-blende GaP"], "definition": "A segregation energy is that of the cell with the guest at a site, less that with it at the reference, 8.7 Å from the fault's middle. A negative one means that the fault binds the guest. The two elements change places across the boundary, so that as built like atoms bond, as many of each. As the clean fault relaxed, its two sides moved 0.4 Å sideways from the ideal structure's. The cell has a uniform background of opposite charge, and no free carriers. The record is for this charge alone, which needn't be the stable one.", "method": "r²SCAN in VASP 6.6.1, with plane waves and PAW, in a fixed periodic cell of 216 sites, in which the faults lie 17 Å apart and the guest 10.9 Å from its images. The learned potential PET-MAD, which knows no charge, relaxed 20 starts, with the guest or its neighbours pushed off each site. r²SCAN relaxed every atom, from each ideal site, shaken and without symmetry. It took the PAW files P, Ga and Sn_d, and our own optimiser moved the atoms. Any Bader charges are critic2's, on VASP's grid, and any moments are within the PAW spheres. The plane waves had a cutoff of 350 eV, with Gaussian smearing of 0.01 eV, and energies are taken to zero width. The k-mesh was 2×2×1, shifted off Γ. Each final structure was run with and without spin, unless it had closed shells and a gap of over 0.4 eV, and the lower state kept. HSE06 and PBEsol repeated the main sites as single points on r²SCAN's structures, at 350 and 350 eV. The structures were scaled by 1.001 for PBEsol, which brings the pure host to that functional's own volume. HSE06 began from r²SCAN's spin, at the one k-point (¼, ¼, ¼) and with a coarser grid for the orbitals, and its energies add r²SCAN's change from those to its own mesh and grid. There is no spin–orbit coupling, and no vibration or temperature. Neighbours are listed out to 2.89 Å, or to 1.22 times the nearest one's distance if that is more. The clean fault's and the perfect crystal's values are from smaller cells, with their own meshes and cutoffs. VASP's warning BRMIX is harmless where it comes from starting a charged cell with neutral atoms' densities.", "known_errors": "No segregation energy has been checked against a measurement. Wider or longer cells moved ten guests' energies by 0.003 eV (3%) on average, and at most by 0.019. A search with about three times the starts, and harder shakes, changed one of 32 cases drawn at random by over 0.01 eV: an interstitial H, by 0.08. None of those guests had a lone pair. Any checks and tests that are quoted were made in another program, our DFT code, on like cells. On 33 cases in semiconductors, the two programs' segregation energies differed on average by 0.005 eV (2%) in r²SCAN and 0.004 (2%) in HSE06, and at most by 0.04 of 1.5 eV.", "doubts": ["Some of these results are doubtful; see the notes after them."], "segregation_energy_on_the_site_nearest_the_fault's_middle_eV": {"r2SCAN": -0.599, "HSE06": -0.595, "PBEsol": -0.501}, "agreement": "The methods agree on the sign. They span 0.098, or 17% of their mean size.", "sites": [{"height_ang": -0.96, "segregation_energy_eV": {"r2SCAN": -0.599, "HSE06": -0.595, "PBEsol": -0.501}, "r2SCAN": {"without_the_guest": {"neighbours_ang": "1 P at 2.210, 2 Ga at 2.398, 1 Ga at 2.406"}, "neighbours_ang": "1 P at 2.493, 2 Ga at 2.527, 1 Ga at 2.538", "move_off_the_site_ang": 0.05, "bader_charge_e": 0.1, "gap_on_a_mesh_that_misses_the_band_edges_eV": 1.2}}, {"height_ang": -2.93, "segregation_energy_eV": {"r2SCAN": 0.137, "HSE06": 0.141, "PBEsol": 0.132}, "r2SCAN": {"without_the_guest": {"neighbours_ang": "1 Ga at 2.353, 3 Ga at 2.363"}, "neighbours_ang": "3 Ga at 2.497, 1 Ga at 2.506", "move_off_the_site_ang": 0.02, "bader_charge_e": -0.1, "gap_on_a_mesh_that_misses_the_band_edges_eV": 1.24}}, {"height_ang": -4.82, "segregation_energy_eV": {"r2SCAN": -0.05}, "r2SCAN": {"without_the_guest": {"neighbours_ang": "2 Ga at 2.367, 2 Ga at 2.378"}, "neighbours_ang": "2 Ga at 2.498, 2 Ga at 2.518", "move_off_the_site_ang": 0.02, "bader_charge_e": -0.1, "gap_on_a_mesh_that_misses_the_band_edges_eV": 1.38}}, {"height_ang": -6.78, "segregation_energy_eV": {"r2SCAN": 0.121}, "r2SCAN": {"without_the_guest": {"neighbours_ang": "2 Ga at 2.360, 2 Ga at 2.367"}, "neighbours_ang": "4 Ga at 2.498", "move_off_the_site_ang": 0.0, "bader_charge_e": -0.1, "gap_on_a_mesh_that_misses_the_band_edges_eV": 1.46}}, {"height_ang": 8.7, "role": "the reference", "stands_at_eV": 0.0, "r2SCAN": {"without_the_guest": {"neighbours_ang": "2 Ga at 2.368, 2 Ga at 2.374"}, "neighbours_ang": "2 Ga at 2.499, 2 Ga at 2.513", "move_off_the_site_ang": 0.01, "bader_charge_e": -0.1, "gap_on_a_mesh_that_misses_the_band_edges_eV": 1.52}}], "clean_fault_r2SCAN": {"energy_mJ_per_m2": 569, "expansion_along_the_normal_ang": 0.016, "volume_for_each_site_ang3": 20.44}, "perfect_crystal_r2SCAN": {"space_group": "F-43m (216)", "unstrained_cell_to_which_the_indices_refer": {"a_ang": 5.466, "b_ang": 5.466, "c_ang": 5.466, "alpha": 90.0, "beta": 90.0, "gamma": 90.0}, "bulk_modulus_at_fixed_shape_and_sites_GPa": 91, "unstrained_gap_on_its_own_denser_mesh_eV": 1.9}, "structures_r2SCAN": {"about": "The atoms are those nearest the guest, in Å from it, with z along the fault's normal.", "cell_ang": [[0.0, 10.933, 0.0], [-11.596, 0.0, 0.0], [0.0, 0.0, 34.819]], "at_a_height_of_-0.96_ang": ["Sn 0.000 0.000 0.000", "P -0.001 1.238 2.164", "Ga -2.061 -1.461 0.050", "Ga 2.061 -1.461 0.050", "Ga 0.001 1.580 -1.987", "Ga 1.924 2.567 1.950", "Ga -1.926 2.568 1.950", "P -1.964 -2.653 -1.981", "P 1.965 -2.654 -1.981", "P 0.000 0.134 -3.890", "P 3.899 0.040 0.015", "P -3.900 0.039 0.015", "Ga -0.003 -0.297 3.931", "P -1.952 2.906 -1.996", "P 1.953 2.906 -1.996", "Ga 1.983 -2.961 1.901", "Ga -1.986 -2.961 1.901"], "at_the_reference": ["Sn 0.000 0.000 0.000", "Ga -2.030 1.457 0.000", "Ga 2.029 1.459 0.000", "Ga -0.001 -1.447 -2.055", "Ga 0.000 -1.447 2.055", "P 3.888 0.012 0.000", "P -3.889 0.011 0.000", "P -1.952 -2.779 1.968", "P 1.951 -2.779 -1.968", "P 1.951 -2.779 1.968", "P -1.953 -2.779 -1.968", "P -1.970 2.784 -1.951", "P -1.969 2.785 1.952", "P 1.968 2.785 -1.952", "P 1.969 2.785 1.951", "P -0.001 -0.010 -3.951", "P 0.000 -0.009 3.951"]}, "notes_on_the_results": {"doubts": ["The two farthest sites differ by 0.121 eV, or 20% of the largest energy near the fault, so the reference is that uncertain."]}, "run_times": ["r²SCAN relaxation of the perfect crystal, in VASP (2 atoms): 101 s on 16 vCPUs (AMD EPYC).", "a search of a boundary's structures on the learned potential PET-MAD (36 atoms): 53 s on 16 vCPUs (AMD EPYC).", "r²SCAN relaxation of a fault, with single points of it and of the perfect crystal, in VASP (36 atoms): 2,203 s on 32 vCPUs (AMD EPYC).", "a search of a guest's sites and forms on the learned potential PET-MAD (216 atoms): 104 s on 16 vCPUs (AMD EPYC).", "r²SCAN runs of the wide cell without a guest, in VASP, 2 runs (216 atoms): 397 to 2,933 s each on 32 vCPUs (AMD EPYC).", "r²SCAN relaxation and single point of a guest at one site, in VASP, 5 runs (216 atoms): 1,597 to 4,678 s each on 32 vCPUs (AMD EPYC, Intel Xeon).", "HSE06 single points on r²SCAN's structures, in VASP, 3 runs (216 atoms): 2,589 to 3,630 s each on 32 vCPUs (AMD EPYC).", "PBEsol search for the perfect crystal's volume, in VASP (2 atoms): 11 s on 16 vCPUs (AMD EPYC).", "PBEsol single points on r²SCAN's structures, in VASP, 3 runs (216 atoms): 285 to 450 s each on 32 vCPUs (AMD EPYC)."]}